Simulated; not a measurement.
{"formula": "La2Mn12P7", "space_group": "P-6", "property": "altermagnetism and spin splitting", "method": {"name": "r²SCAN", "program": "dft", "known_error": "Its classing of a given order agreed with a second analysis for all 137 antiferromagnets in our tests, so it is as sure as the calculated order and structure."}, "notes": ["The remaining notes are on the crystal's structure and ground state.", "A non-collinear magnetic order, of which none was calculated, may be lower.", "r²SCAN can give a metal moments that are too large, or that the real one lacks, and can choose the wrong order.", "r²SCAN's large moments on Mn made several metals' volumes over 5% too large in our tests."], "caution": "The crystal's structure or ground state is in some doubt; see the notes after the results.", "values": {"is_altermagnet": false, "largest_spin_moment_within_a_sphere_μB": 3.84}, "structure": {"cell": {"a": 9.817, "c": 3.789}, "sites": [["La", "1a", 0, 0, 0], ["La", "1d", "1/3", "2/3", 0.5], ["Mn", "3j", 0.097, 0.3826, 0], ["Mn", "3j", 0.3947, 0.2155, 0], ["Mn", "3k", 0.0478, 0.7624, 0.5], ["Mn", "3k", 0.5416, 0.1087, 0.5], ["P", "1e", "2/3", "1/3", 0], ["P", "3j", 0.0763, 0.6224, 0], ["P", "3k", 0.2571, 0.0447, 0.5]], "relaxed_in": "r²SCAN", "starting_structure": "a guess, made by putting other elements into another crystal's structure, and relaxing or resizing it with learned potentials"}, "ground_state": {"method": "r²SCAN", "program": "dft", "energy_above_hull_meV_per_atom": 24, "magnetic_order": "antiferromagnetic"}, "notes_on_the_results": {"notes": ["In the calculated order, spins are opposed in all of the Mn1–Mn2 pairs at 2.70 Å and in none of the Mn2–Mn3 pairs at 2.74 Å. An element's sites are numbered as they come in the structure. The real crystal's pattern can be another.", "It isn't an altermagnet, since a translation takes one spin's atoms to the other's, which makes the two spins' bands the same at every k-point. None of the orders that were searched is one.", "The remaining notes are on the crystal's structure and ground state.", "In its magnetic order, a distortion strains the crystal by up to 0.3% and shifts atoms by up to 0.03 Å, which is averaged out in the structure that is given."]}}